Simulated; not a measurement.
{"formula": "Fe4Co8GaGe3", "space_group": "R-3m", "property": "magnetic ground state among collinear orders", "method": {"name": "r²SCAN", "program": "dft", "known_error": "On metals of V to Ni other than oxides and halides in our tests, it told rightly whether a magnet has a net moment or is an antiferromagnet in 82 of 96, made strong magnets' net moments 14% too large on average, and gave moments to 13 of 22 that have no magnetic order. Its competing phases and elements may have used any of our builds. Put on one zero, their energies agreed within 0.13 meV per atom in nine of ten, but about one magnetic run in fifty ended in another state."}, "notes": ["The moments are spins alone, and a site's is that within a sphere whose radius is about 0.4 of its atom's shortest bond.", "A label such as Fe1 counts that element's sites, in the structure's order.", "The polarisation is averaged over about 0.1 eV.", "r²SCAN can give a metal moments that are too large, or that the real one lacks, and can choose the wrong order."], "caution": "Some of these results are doubtful; see the notes after them.", "values": {"magnetic_order": "ferromagnetic", "kind_of_order_is_decided_in_this_method": true, "net_moment_μB_per_formula_unit": 23.0, "magnetisation_T": 1.45, "site_moments_μB": {"Fe1": 3.08, "Fe2": 3.05, "Co1": 1.45, "Co2": 1.48, "Co3": 1.5, "Co4": 1.47, "Ga": -0.05}, "spin_polarisation_at_fermi_level_percent": 100, "whole_band_gap_of_the_insulating_spin_eV": 0.69, "list_of_orders": [{"order": "parallel spins", "energy_meV_per_magnetic_atom": 0}, {"order": "spins opposed in none of the Co1–Fe1 pairs at 2.43 Å, none of the Co3–Fe2 pairs at 2.45 Å, none of the Co4–Fe1 pairs at 2.46 Å and 1/4 of the Co2–Fe1 pairs at 2.47 Å", "energy_meV_per_magnetic_atom": 44}, {"order": "spins opposed in none of the Co1–Fe1 pairs at 2.43 Å, 1/4 of the Co3–Fe2 pairs at 2.45 Å, none of the Co4–Fe1 pairs at 2.46 Å and none of the Co2–Fe1 pairs at 2.47 Å", "energy_meV_per_magnetic_atom": 50}, {"order": "spins opposed in all of the Co1–Fe1 pairs at 2.43 Å, none of the Co3–Fe2 pairs at 2.45 Å, none of the Co4–Fe1 pairs at 2.46 Å and none of the Co2–Fe1 pairs at 2.47 Å", "energy_meV_per_magnetic_atom": 87}]}, "structure": {"cell": {"a": 4.026, "c": 39.42}, "sites": [["Fe", "6c", 0, 0, 0.1249], ["Fe", "6c", 0, 0, 0.3743], ["Co", "6c", 0, 0, 0.0632], ["Co", "6c", 0, 0, 0.1876], ["Co", "6c", 0, 0, 0.312], ["Co", "6c", 0, 0, 0.4376], ["Ga", "3a", 0, 0, 0], ["Ge", "3b", 0, 0, 0.5], ["Ge", "6c", 0, 0, 0.2503]], "relaxed_in": "r²SCAN", "starting_structure": "a guess, made by putting other elements into another crystal's structure, and relaxing or resizing it with learned potentials"}, "ground_state": {"method": "r²SCAN", "program": "dft", "energy_above_hull_meV_per_atom": 0}, "notes_on_the_results": {"notes": ["By their coarse meshes of k-points, the list's energies can be several meV off.", "This is the lowest state found from 49 collinear starts. The list's distances and energies, per Fe or Co atom, are from rougher runs with fewer k-points, on the structure relaxed from parallel spins. With the two compared states relaxed and with the full k-points, the best other state of short period (spins opposed in all of the Co1–Fe1 pairs at 2.43 Å, none of Co3–Fe2 at 2.45 Å, none of Co4–Fe1 at 2.46 Å and none of Co2–Fe1 at 2.47 Å) lies 83 meV per Fe or Co atom higher. An order that turns over less often, as with two layers up and two down, or unevenly, as with one spin in four, lies closer to parallel spins, at +42 meV per Fe or Co atom with the full k-points, but isn't counted as the best other state. At least one more order whose period is longer than the shortest in its direction lies closer too, and isn't counted either. The list leaves out further states, from +88 up.", "It is a half-metal, with its gap in the minority spin."]}}